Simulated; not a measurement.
{"series": "O replaced by 2 Cl, on bare amorphous Al₂O₃", "what_changes": "the coverage", "about": "These values are gathered from the members' own records, and the series may have further members that aren't given here. A pair of members is compared in the methods that have both. The methods disagree on it if two put it in opposite orders, each by more than any stated margin, and it's otherwise too close to tell if one is within that margin. Signs are counted likewise. A percentage is null where the mean size is within the margin. Agreement between methods doesn't show that they're right.", "quantities": [{"quantity": "the mean energy of O(surface) + 2 HCl(g) → 2 Cl(surface) + H₂O(g), in eV", "methods_and_checks": ["r²SCAN+rVV10, on the lowest structures that a search on learned potentials and DFT's relaxations found. A mean or a change counts from the starting surface. RPBE, rev-vdW-DF2 and HSE06 are single points on the r²SCAN+rVV10 structures and lattice, and of those only rev-vdW-DF2 has dispersion. The cell keeps the untreated lattice, so a modified layer can be strained. Energies have no zero-point, thermal or spin–orbit terms, and none is a barrier. These values haven't been checked against measurements."], "members": [{"member": "0.9 per nm²", "note": "Back bonds broken in the cell, besides those of the atoms that were exchanged: 1. Added atoms that lie beneath a neighbour: 0. New bonds among the surface's own atoms: 2 Al–O.", "r²SCAN+rVV10": -2.23, "RPBE": -1.72, "rev-vdW-DF2": -2.08, "HSE06": -1.96}, {"member": "2.7 per nm²", "note": "Back bonds broken in the cell, besides those of the atoms that were exchanged: 1. Added atoms that lie beneath a neighbour: 0. Atoms other than H, N, O, S and halogens that lie over 1.2 Å from the starting places that they best match: 1 Al (up to 1.8 Å). New bonds among the surface's own atoms: 3 Al–O.", "r²SCAN+rVV10": -1.55, "RPBE": -1.05, "rev-vdW-DF2": -1.4, "HSE06": -1.34}, {"member": "5.4 per nm²", "note": "Back bonds broken in the cell, besides those of the atoms that were exchanged: 8. Added atoms that lie beneath a neighbour: 1. Atoms other than H, N, O, S and halogens that lie over 1.2 Å from the starting places that they best match: 9 Al (up to 6.3 Å; 2 lifted by over 1.5 Å, and at most 3.8). With so many moved, another matching of the atoms could give far fewer broken and new bonds. New bonds among the surface's own atoms: 12 Al–O.", "r²SCAN+rVV10": -0.88, "RPBE": -0.5, "rev-vdW-DF2": -0.81, "HSE06": -0.67}, {"member": "7.2 per nm²", "note": "Back bonds broken in the cell, besides those of the atoms that were exchanged: 7. Added atoms that lie beneath a neighbour: 4. Atoms other than H, N, O, S and halogens that lie over 1.2 Å from the starting places that they best match: 8 Al (up to 7.4 Å; 2 lifted by over 1.5 Å, and at most 5.6). With so many moved, another matching of the atoms could give far fewer broken and new bonds. New bonds among the surface's own atoms: 9 Al–O.", "r²SCAN+rVV10": -0.62, "RPBE": -0.38, "rev-vdW-DF2": -0.59, "HSE06": -0.48}], "agreement": {"margin": 0.03, "all methods": {"on_each_member's_sign": {"agree": 4, "disagree": 0}, "on_each_pair's_order": {"agree": 6, "disagree": 0}}, "RPBE against r²SCAN+rVV10": {"on_each_member's_sign": {"agree": 4, "disagree": 0}, "on_each_pair's_order": {"agree": 6, "disagree": 0}, "mean_difference": 0.407, "mean_absolute_difference_as_percent_of_the_mean_size": 30.9, "mean_absolute_difference_in_changes_between_members_as_percent_of_their_mean_size": 16.9}, "rev-vdW-DF2 against r²SCAN+rVV10": {"on_each_member's_sign": {"agree": 4, "disagree": 0}, "on_each_pair's_order": {"agree": 6, "disagree": 0}, "mean_difference": 0.1, "mean_absolute_difference_as_percent_of_the_mean_size": 7.6, "mean_absolute_difference_in_changes_between_members_as_percent_of_their_mean_size": 8.0}, "HSE06 against r²SCAN+rVV10": {"on_each_member's_sign": {"agree": 4, "disagree": 0}, "on_each_pair's_order": {"agree": 6, "disagree": 0}, "mean_difference": 0.207, "mean_absolute_difference_as_percent_of_the_mean_size": 15.7, "mean_absolute_difference_in_changes_between_members_as_percent_of_their_mean_size": 7.1}}}, {"quantity": "the rise of the vacuum level over the slab's inside, in eV", "methods_and_checks": ["r²SCAN+rVV10, on the lowest structures that a search on learned potentials and DFT's relaxations found. A mean or a change counts from the starting surface. RPBE, rev-vdW-DF2 and HSE06 are single points on the r²SCAN+rVV10 structures and lattice, and of those only rev-vdW-DF2 has dispersion. The cell keeps the untreated lattice, so a modified layer can be strained. Energies have no zero-point, thermal or spin–orbit terms, and none is a barrier. These values haven't been checked against measurements. A rebuilt layer's shift of levels depends on the structure that its search ended in, which all the methods share. In 76 such layers a second search moved it by a mean 22% (0.24 eV) in r²SCAN+rVV10, and by up to 2 eV, with a change of sign. It moved 78 plain overlayers' shifts by a mean 4%, and seven of those by 0.05 to 0.5 eV."], "members": [{"member": "0.9 per nm²", "r²SCAN+rVV10": 0.66, "RPBE": 0.66, "rev-vdW-DF2": 0.62, "HSE06": 0.68}, {"member": "2.7 per nm²", "r²SCAN+rVV10": 0.73, "RPBE": 0.75, "rev-vdW-DF2": 0.68, "HSE06": 0.75}, {"member": "5.4 per nm²", "r²SCAN+rVV10": 1.57, "RPBE": 1.57, "rev-vdW-DF2": 1.46, "HSE06": 1.6}, {"member": "7.2 per nm²", "r²SCAN+rVV10": 1.84, "RPBE": 1.83, "rev-vdW-DF2": 1.72, "HSE06": 1.87}], "agreement": {"margin": 0.03, "all methods": {"on_each_member's_sign": {"agree": 4, "disagree": 0}, "on_each_pair's_order": {"agree": 6, "disagree": 0}}, "RPBE against r²SCAN+rVV10": {"on_each_member's_sign": {"agree": 4, "disagree": 0}, "on_each_pair's_order": {"agree": 6, "disagree": 0}, "mean_difference": 0.0025, "mean_absolute_difference_as_percent_of_the_mean_size": 0.6, "mean_absolute_difference_in_changes_between_members_as_percent_of_their_mean_size": 2.1}, "rev-vdW-DF2 against r²SCAN+rVV10": {"on_each_member's_sign": {"agree": 4, "disagree": 0}, "on_each_pair's_order": {"agree": 6, "disagree": 0}, "mean_difference": -0.08, "mean_absolute_difference_as_percent_of_the_mean_size": 6.7, "mean_absolute_difference_in_changes_between_members_as_percent_of_their_mean_size": 6.8}, "HSE06 against r²SCAN+rVV10": {"on_each_member's_sign": {"agree": 4, "disagree": 0}, "on_each_pair's_order": {"agree": 6, "disagree": 0}, "mean_difference": 0.025, "mean_absolute_difference_as_percent_of_the_mean_size": 2.1, "mean_absolute_difference_in_changes_between_members_as_percent_of_their_mean_size": 0.9}}}, {"quantity": "the mean energy of O(surface) + 2 HCl(g) → 2 Cl(surface) + H₂O(g), with the RPA, in eV", "methods_and_checks": ["r²SCAN+rVV10, as for the other mean energy. The RPA is exact exchange and the random-phase approximation's correlation on PBEsol's orbitals, in the DFT code, as single points without spin on the r²SCAN+rVV10 structures, and rSE adds renormalised single excitations. The slabs have one shifted k-point, or 2×2 where that needed a large correction, and 10 Å or more of vacuum, and the response a cutoff of 200 eV, with the DFT code's own corrections for the mesh and that cutoff. A 2×2 mesh moved three such energies by at most 2%, and six with large corrections by 1 to 22% (about 0.02 eV at most). 400 eV moved three on Si(100) by about 1%. These values haven't been checked against measurements."], "members": [{"member": "0.9 per nm²", "r²SCAN+rVV10": -2.23, "RPA": -1.97, "RPA+rSE": -2.04}, {"member": "2.7 per nm²", "r²SCAN+rVV10": -1.55, "RPA": -1.36, "RPA+rSE": -1.36}, {"member": "5.4 per nm²", "r²SCAN+rVV10": -0.88, "RPA": -0.68, "RPA+rSE": -0.73}, {"member": "7.2 per nm²", "r²SCAN+rVV10": -0.62, "RPA": -0.45, "RPA+rSE": -0.49}], "agreement": {"margin": 0.03, "all methods": {"on_each_member's_sign": {"agree": 4, "disagree": 0}, "on_each_pair's_order": {"agree": 6, "disagree": 0}}, "RPA against r²SCAN+rVV10": {"on_each_member's_sign": {"agree": 4, "disagree": 0}, "on_each_pair's_order": {"agree": 6, "disagree": 0}, "mean_difference": 0.205, "mean_absolute_difference_as_percent_of_the_mean_size": 15.5, "mean_absolute_difference_in_changes_between_members_as_percent_of_their_mean_size": 5.1}, "RPA+rSE against r²SCAN+rVV10": {"on_each_member's_sign": {"agree": 4, "disagree": 0}, "on_each_pair's_order": {"agree": 6, "disagree": 0}, "mean_difference": 0.165, "mean_absolute_difference_as_percent_of_the_mean_size": 12.5, "mean_absolute_difference_in_changes_between_members_as_percent_of_their_mean_size": 4.0}}}, {"quantity": "the energy to take off AlCl₃(g), in eV", "methods_and_checks": ["r²SCAN+rVV10. Each value is one local removal from the lowest structure that a search found, with ligands from within 5 Å. What stays behind was only relaxed, so a value is an upper bound, and can jump by several eV between members with the atom that was within reach and how well its hole heals. All the methods share those structures, so their agreement doesn't make such a jump a trend in etching. None has been checked against a measurement. RPBE, rev-vdW-DF2 and HSE06 are single points on the r²SCAN+rVV10 structures and lattice, and of those only rev-vdW-DF2 has dispersion. The cell keeps the untreated lattice, so a modified layer can be strained. Energies have no zero-point, thermal or spin–orbit terms, and none is a barrier."], "members": [{"member": "2.7 per nm²", "note": "Bonds cut: 2 Al–O and 2 Al–Cl. It had 2 of its 3 ligands, and took 1 from other atoms.", "r²SCAN+rVV10": 4.53, "RPBE": 2.82, "rev-vdW-DF2": 4.12, "HSE06": 3.75}, {"member": "5.4 per nm²", "note": "Bonds cut: 3 Al–O and 3 Al–Cl. It had 2 of its 3 ligands, and took 1 from other atoms. With the rest in its lowest known form it would be 1.80 eV in r²SCAN+rVV10.", "r²SCAN+rVV10": 2.77, "RPBE": 0.59, "rev-vdW-DF2": 2.37, "HSE06": 1.84}, {"member": "7.2 per nm²", "note": "Bonds cut: 2 Al–Cl. It had 3 of its 3 ligands already.", "r²SCAN+rVV10": 1.0, "RPBE": 0.27, "rev-vdW-DF2": 0.89, "HSE06": 0.61}], "agreement": {"margin": 0.03, "all methods": {"on_each_member's_sign": {"agree": 3, "disagree": 0}, "on_each_pair's_order": {"agree": 3, "disagree": 0}}, "RPBE against r²SCAN+rVV10": {"on_each_member's_sign": {"agree": 3, "disagree": 0}, "on_each_pair's_order": {"agree": 3, "disagree": 0}, "mean_difference": -1.54, "mean_absolute_difference_as_percent_of_the_mean_size": 55.7, "mean_absolute_difference_in_changes_between_members_as_percent_of_their_mean_size": 41.1}, "rev-vdW-DF2 against r²SCAN+rVV10": {"on_each_member's_sign": {"agree": 3, "disagree": 0}, "on_each_pair's_order": {"agree": 3, "disagree": 0}, "mean_difference": -0.307, "mean_absolute_difference_as_percent_of_the_mean_size": 11.1, "mean_absolute_difference_in_changes_between_members_as_percent_of_their_mean_size": 8.5}, "HSE06 against r²SCAN+rVV10": {"on_each_member's_sign": {"agree": 3, "disagree": 0}, "on_each_pair's_order": {"agree": 3, "disagree": 0}, "mean_difference": -0.7, "mean_absolute_difference_as_percent_of_the_mean_size": 25.3, "mean_absolute_difference_in_changes_between_members_as_percent_of_their_mean_size": 15.3}}}]}